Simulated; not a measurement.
{"formula": "Y3Ga5SiO14", "space_group": "P3", "property": "orbital make-up of the electronic states", "method": {"name": "r²SCAN, with Löwdin's projections of the states", "program": "our DFT code", "known_error": "In our tests on 61 crystals, our DFT code and VASP agreed within 0.05 eV on a centre and 1 point on a share nine times in ten, but another choice of orbitals often changes a share by 10 to 60% of itself, and typically moves a centre by 0.1 eV, or by 0.3 for an early metal's d and 0.7 for a metal's p."}, "notes": ["Our DFT code projects the states on free atoms' orbitals, made orthogonal by Löwdin's method, and our own script averages over energy, so counts and shares are approximate.", "A shell's centre is the mean energy of the middle 80% of its filled states, over all its element's atoms, and its marks are the means around their 10% and 90% points. Its count includes its share of the bonds, so a formally empty shell has one too.", "What a shell has below the lowest energy that is counted, as in the 2s bands of N, O and F, is left out, so its count can be short.", "Energies are from the valence-band top, and states are counted down to −12 eV, or −17 for Ga 4s. A shell may have gaps between its marks, so its centre is a mean and needn't be a level. Weight in a distant band can pull a mark far out, and the centre too.", "The shares of the highest filled and the lowest empty state are means over any states that are degenerate with them. Those within 0.3 eV can differ, since a flatter band nearby can outweigh that state.", "The d shell of Y is wide enough to take in part of the neighbours' states, so its weight in the filled states can be too high.", "The remaining notes are on the crystal's structure and ground state.", "The gap in r²SCAN is typically 20 to 30% too narrow, by our tests."], "caution": "Some of these results are doubtful; see the notes after them.", "structure": {"cell": {"a": 7.932, "c": 5.017}, "sites": [["Y", "3d", 0.3152, 0.072, 0], ["Ga", "1a", 0, 0, 0.4573], ["Ga", "1b", "1/3", "2/3", 0.9866], ["Ga", "3d", 0.0937, 0.6643, 0.4845], ["Si", "1c", "2/3", "1/3", 0.5403], ["O", "1a", 0, 0, 0.8141], ["O", "1c", "2/3", "1/3", 0.2181], ["O", "3d", 0.0203, 0.8107, 0.2717], ["O", "3d", 0.1075, 0.5119, 0.2258], ["O", "3d", 0.182, 0.4397, 0.7463], ["O", "3d", 0.4704, 0.3191, 0.6747]], "relaxed_in": "r²SCAN", "starting_structure": "a guess, made by putting other elements into another crystal's structure, and relaxing or resizing it with learned potentials"}, "values": {"filled_shells": {"Y 4d": {"electrons_per_atom": 1.1, "centre_eV": -2.57, "lower_mark_eV": -5.0, "upper_mark_eV": -0.7}, "Ga 4s": {"electrons_per_atom": 0.5, "centre_eV": -5.19, "lower_mark_eV": -6.4, "upper_mark_eV": -3.2}, "Ga 4p": {"electrons_per_atom": 0.7, "centre_eV": -3.2, "lower_mark_eV": -4.9, "upper_mark_eV": -1.5}, "Si 3p": {"electrons_per_atom": 0.9, "centre_eV": -4.28, "lower_mark_eV": -5.5, "upper_mark_eV": -2.3}, "O 2p": {"electrons_per_atom": 5.0, "centre_eV": -2.16, "lower_mark_eV": -4.9, "upper_mark_eV": -0.4}}, "shares_within_0.3_eV_of_the_valence_band_top_percent": {"O 2p": 95, "Y 4d": 2, "Ga 4p": 1, "the rest": 3}, "shares_within_0.3_eV_of_the_conduction_band_bottom_percent": {"Ga 4s": 23, "O 2p": 10, "Y 4d": 4, "Ga 4p": 2, "the rest": 61}, "shares_of_the_highest_filled_state_percent": {"O 2p": 97, "Y 4d": 1, "the rest": 2}, "shares_of_the_lowest_empty_state_percent": {"Ga 4s": 24, "O 2p": 7, "Y 4d": 3, "Ga 4p": 1, "the rest": 66}}, "ground_state": {"method": "r²SCAN", "program": "our DFT code", "energy_above_hull_meV_per_atom": 56, "magnetic_order": "none"}, "notes_on_the_results": {"notes": ["The rest of the states lies in shells that aren't named, such as most elements' outer s, or in no orbital, as between the atoms. At the conduction-band bottom it is so large that the named shells are a poor description. Most metals' empty p shells aren't projected on, so their neighbours' counts and shares take in part of that weight."]}, "run_times": {"this_property": ["Our DFT code, r²SCAN single point with density of states (23 atoms, 80 k-points, 704-point k-mesh for the density of states): 50 s on 16 vCPUs (AMD EPYC)."]}}